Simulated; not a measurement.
{"formula": "BaLaPt2Sb2", "space_group": "P-3m1", "property": "Bader charges", "method": {"name": "r²SCAN+rVV10, with Bader's analysis of the density", "program": "our DFT code", "known_error": "In our tests on over 100 crystals, our DFT code's and VASP's mean charges of an element differed by 0.01 e in the median, and by about 0.3 e at most, in perchlorates, where our DFT code's match a calculation with all the electrons."}, "notes": ["A Bader charge is not an oxidation state: in a salt it's usually smaller, and in an alloy it also counts how the atoms share the space.", "Our own script averages the atoms' charges, and gives any maximum of the density on a bond between two like atoms of a non-metal or metalloid to those atoms.", "Electrons between the atoms, as in an electride, count as an atom's unless the density has a maximum there.", "The values leave out spin–orbit coupling."], "values": {"mean_charges_e": {"Ba": 1.33, "La": 1.71, "Pt": -1.19, "Sb": -0.33}, "mean_basin_volumes_Å3": {"Ba": 27.4, "La": 21.6, "Pt": 28.4, "Sb": 29.1}}, "structure": {"cell": {"a": 4.551, "c": 9.153}, "sites": [["Ba", "1a", 0, 0, 0], ["La", "1b", 0, 0, 0.5], ["Pt", "2d", "1/3", "2/3", 0.2864], ["Sb", "2d", "1/3", "2/3", 0.7419]], "relaxed_in": "r²SCAN+rVV10", "starting_structure": "a guess, made by putting other elements into another crystal's structure, and relaxing or resizing it with learned potentials"}, "ground_state": {"method": "r²SCAN+rVV10", "program": "our DFT code", "energy_above_hull_meV_per_atom": 0, "magnetic_order": "none"}, "notes_on_the_results": {"notes": ["The remaining notes are on the crystal's structure and ground state.", "Spin–orbit coupling takes the ground state's density of states at the Fermi level from 0.26 to 0.35 per eV per atom."]}, "run_times": {"this_property": ["Our DFT code, r²SCAN+rVV10 single point with Bader charges (6 atoms, 576 k-points): 21 s on 4 vCPUs (AMD EPYC)."]}}